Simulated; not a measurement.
{"formula": "FeCu2Al4", "space_group": "R-3m", "property": "magnetic ground state among collinear orders", "method": {"name": "r²SCAN", "program": "dft", "known_error": "On metals of V to Ni other than oxides and halides in our tests, it told rightly whether a magnet has a net moment or is an antiferromagnet in 82 of 96, made strong magnets' net moments 14% too large on average, and gave moments to 13 of 22 that have no magnetic order. Its competing phases and elements may have used any of our builds. Put on one zero, their energies agreed within 0.13 meV per atom in nine of ten, but about one magnetic run in fifty ended in another state."}, "notes": ["The moments are spins alone, and a site's is that within a sphere whose radius is about 0.4 of its atom's shortest bond.", "Plain r²SCAN's moments in the antiferromagnetic metals that we tested were about right where the measured ones are large, but 1 to 2 μB too high where those are about 2 μB or less. Plain r²SCAN also gives moments, small or large, to many metals that have no magnetic order."], "caution": "Some of these results are doubtful; see the notes after them.", "structure": {"cell": {"a": 4.109, "c": 19.859}, "sites": [["Fe", "3a", 0, 0, 0], ["Cu", "6c", 0, 0, 0.2506], ["Al", "6c", 0, 0, 0.1271], ["Al", "6c", 0, 0, 0.3753]], "relaxed_in": "r²SCAN", "starting_structure": "a guess, made by putting other elements into another crystal's structure, and relaxing or resizing it with learned potentials"}, "values": {"magnetic_order": "antiferromagnetic", "kind_of_order_is_decided_in_this_method": true, "net_moment_μB_per_formula_unit": 0.0, "site_moments_μB": {"Fe": [1.64, -1.64]}, "list_of_orders": [{"order": "the ground state's order (spins opposed in 2/3 of the Fe–Fe pairs at 4.10 Å, 2/3 at 7.03 Å and 2/3 at 7.11 Å)", "energy_meV_per_magnetic_atom": -61}, {"order": "spins opposed in 2/3 of the Fe–Fe pairs at 4.10 Å, 1/3 at 7.03 Å and 1/3 at 7.11 Å", "energy_meV_per_magnetic_atom": -35}, {"order": "spins opposed in 2/3 of the Fe–Fe pairs at 4.10 Å, 2/3 at 7.03 Å and 1/3 at 7.11 Å", "energy_meV_per_magnetic_atom": -11.8}, {"order": "spins opposed in none of the Fe–Fe pairs at 4.10 Å, all at 7.03 Å and none at 7.11 Å", "energy_meV_per_magnetic_atom": -11.4}, {"order": "parallel spins", "energy_meV_per_magnetic_atom": 0}]}, "ground_state": {"method": "r²SCAN", "program": "dft", "energy_above_hull_meV_per_atom": 0}, "notes_on_the_results": {"notes": ["By their coarse meshes of k-points, the list's energies can be several meV off.", "Learned potentials relaxed some other structures of this formula and put them higher, and DFT didn't calculate them, so one may still be lower.", "Spins are opposed in 2/3 of the Fe–Fe pairs at 4.11 Å. The spins form alternating (012) layers, 3.3 Å apart.", "This is the lowest state found from 11 collinear starts. The list's distances and energies, per Fe, are from rougher runs with fewer k-points, on the structure relaxed from parallel spins. With the two compared states relaxed and with the full k-points, this state lies 63 meV per Fe below parallel spins. The list leaves out further states, from −10.6 up.", "In its magnetic order, a distortion strains the crystal by up to 0.4%, which is averaged out in the structure that is given."]}}